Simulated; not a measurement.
{"material": "F-43m ScNiBi(110) on F-43m AlP(110)", "family": "junctions of semiconductors and insulators", "design": {"substrate": "AlP", "film": "ScNiBi", "fit": 1}, "method": "One abrupt interface between two stoichiometric slabs in vacuum, at 0 K, with the film strained to the substrate. Indices are on the axes of each space group's standard setting. Each crystal was relaxed beforehand in r²SCAN+rVV10 in VASP. The learned potential PET-MAD ranked its faces and endings, and with D3 chose the arrangement, and but for magnetic metals and some other magnets set the film's thinning and inner displacements and each slab's far face, which DFT holds as they are. r²SCAN+rVV10 in our DFT code (PAW, 480 eV, dipole correction) relaxed up to 6 Å on each side of the interface, and the same atoms of each slab alone, for up to three pairs of endings. The values are those of the pair with the highest work of separation less the cost of its two cuts, which is the potential's less what the bare slabs gain in DFT. Band edges are those of the unstrained bulk crystals in HSE06, plus any spin–orbit shift from r²SCAN in VASP, lined up by the atoms' potentials in each slab's middle, and followed to the interface along any field there.", "check_against_measurements": {"summary": "The valence offsets were compared with published measurements on 103 pairs, whatever face was measured, and the conduction offsets on 40, many of them derived from measured gaps. They were 0.91 and 0.93 eV off (root mean square). Half of the valence offsets were within 0.38 eV, but 19 missed by over 1 eV, and the worst by 3.9 eV. Sorted afterwards, those with a face that is said to be made neutral by a partly filled plane, or with a warning of a field, did no better than predicting no change, and those with a gap of over 6 eV were about 1.2 eV off. The work and the dipole are unchecked. About a fifth of the library was added after this comparison: most of its magnets, ordered alloys and semimetals, every crystal of over 24 atoms, and those with Pr, Nd or a noble gas.", "properties": {"valence offset": {"bar": "missed, with a mean error in a change of 0.92 eV, against a bar of 0.35 and 1.76 for predicting no change", "least_change_taken_as_resolved": "0.95 eV"}, "conduction offset": {"bar": "missed, with a mean error in a change of 0.70 eV, against a bar of 0.35 and 1.42 for predicting no change", "least_change_taken_as_resolved": "0.95 eV"}}}, "known_limit": "Our DFT code often warns that a k-mesh, which is shifted off Γ, lacks the crystal's symmetry. For 107 bulk crystals with that warning, the HSE06 gaps were within 0.1 eV of VASP's. Its effect on the slabs is untested.", "warnings": ["Spin–orbit coupling may close or invert ScNiBi's gap, which these edges don't allow for, so they may be out by a few tenths of an eV.", "Nothing tests how far the two crystals would react in time, or whether this interface could be grown. Other faces, endings or oxygen contents can give very different values."], "substrate": {"formula": "AlP", "space_group": "F-43m", "lattice_lengths_A": [5.464, 5.464, 5.464], "face": "(110)", "cells_in_the_ending": 1, "outer_planes_before_relaxing": "AlP, AlP at 1.9 Å", "on_the_relaxed_bare_face": "each element's outermost atom lies at a depth of 0.0 Å for P and 0.6 Å for Al", "hse06_gap_eV": 2.27, "r2scan_rvv10_gap_without_spin_orbit_coupling_eV": 1.86, "spin_orbit_coupling_included": false, "bare_ionisation_energy_eV": 6.28, "bare_electron_affinity_eV": 4.02}, "film": {"formula": "ScNiBi", "space_group": "F-43m", "lattice_lengths_A": [6.195, 6.195, 6.195], "face": "(110)", "cells_in_the_ending": 1, "outer_planes_before_relaxing": "ScNiBi, ScNiBi at 2.2 Å", "on_the_relaxed_bare_face": "each element's outermost atom lies at a depth of 0.0 Å for Bi, 0.3 Å for Sc and 0.4 Å for Ni", "note": "The lattice lengths are the unstrained crystal's, and the bare levels the strained film's.", "hse06_gap_eV": 0.2, "r2scan_rvv10_gap_without_spin_orbit_coupling_eV": 0.26, "spin_orbit_coupling_included": true, "bare_ionisation_energy_eV": 3.86, "bare_electron_affinity_eV": 3.65}, "fit": "3 cells of ScNiBi(110) on 4 of AlP(110), with [1-1-2] along [1-10], in 84.4 Å² and 179 atoms; the film is strained by +1.8% and +1.8% in the plane and −1.1% along its normal", "values": {"valence_offset_eV": 1.67, "conduction_offset_eV": -0.39, "work_of_separation_J_per_m2": 1.42, "shortest_distance_across_A": 2.28, "interface_dipole_eV": -0.76, "alignment": "straddling (type I), with the lower conduction edge in ScNiBi and the higher valence edge in ScNiBi"}, "standard_errors": {}, "definitions": {"valence_offset_eV": "The film's valence edge less the substrate's.", "conduction_offset_eV": "The film's conduction edge less the substrate's.", "work_of_separation_J_per_m2": "The energy to part the interface into two relaxed slabs, with the film still strained.", "shortest_distance_across_A": "The shortest distance between an atom of the substrate and one of the film.", "interface_dipole_eV": "How far joining raises the film's levels against the substrate's, from where a common vacuum level puts them."}, "search": ["the learned potential PET-MAD, with D3's dispersion, relaxed 32 placings, and has a work of separation of 1.39 J/m² for this one", "AlP ends, before relaxing and in one cell of its face, in AlP, AlP at 1.9 Å", "ScNiBi ends, before relaxing and in one cell of its face, in ScNiBi, ScNiBi at 2.2 Å"], "other_endings": [], "bonding": "shortest distance across 2.28 Å (Ni–P, the film's atom first); contacts within 1.17 times their covalent radii and 0.7 Å of both atoms' shortest: Ni–P 2.4 per nm² at 2.28–2.34 Å, Ni–Al 2.4 per nm² at 2.34–2.39 Å, Sc–P 4.7 per nm² at 2.60–2.91 Å, Bi–P 1.2 per nm² at 2.84 Å, Sc–Al 3.6 per nm² at 2.95–3.08 Å, Bi–Al 4.7 per nm² at 2.95–3.06 Å", "structure": {"cell_A": [[7.727, 0.0, 0.0], [0.0, 10.927, 0.0], [0.0, 0.0, 56.0]], "symbols": "Al P Al P Al P Al P Al P Al P Al P Al P Al P Al P Al P Al P Al P Al P Al P Al P Al P Al P Al P Al P Al P Al P Al P Al P Al P Al P Al P Al P Al P Al P Al P Al P Al P Al P Al P Al P Al P Al P Al P Al P Sc Ni Bi Sc Ni Bi Sc Ni Bi Sc Ni Bi Sc Ni Bi Sc Ni Bi Sc Ni Bi Sc Ni Bi Sc Ni Bi Sc Ni Bi Sc Ni Bi Sc Ni Bi Sc Ni Bi Sc Ni Bi Sc Ni Bi Sc Ni Bi Sc Ni Bi Sc Ni Bi Sc Ni Bi Sc Ni Bi Sc Ni Bi Sc Ni Bi Sc Ni Bi Sc Ni Bi Sc Ni Bi Sc Ni Bi Sc Ni Bi Sc Ni Bi Sc Ni Bi Sc Ni Bi Sc Ni Bi Sc Ni Bi Sc Ni Bi", "substrate_atoms": 80, "positions_from_the_learned_potential_A": [[1.93, 2.33, 7.85], [7.72, 1.22, 7.24], [7.73, 0.0, 9.27], [1.93, 4.1, 9.36], [1.93, 2.72, 11.3], [0.0, 1.34, 11.26], [0.0, 0.0, 13.21], [1.93, 4.1, 13.21], [1.93, 2.73, 15.14], [0.0, 1.37, 15.14], [0.0, 0.0, 17.07], [1.93, 4.1, 17.07], [1.93, 2.73, 19.0], [0.0, 1.37, 19.0], [7.68, 10.92, 20.9], [1.93, 4.09, 20.92], [2.0, 2.54, 22.69], [7.67, 1.38, 22.81], [7.58, 0.06, 24.75], [2.09, 3.63, 24.69], [1.93, 7.79, 7.85], [7.72, 6.69, 7.24], [7.73, 5.47, 9.27], [1.93, 9.56, 9.36], [1.93, 8.18, 11.3], [0.0, 6.81, 11.26], [0.0, 5.46, 13.21], [1.93, 9.56, 13.21], [1.93, 8.2, 15.14], [0.0, 6.83, 15.14], [0.0, 5.46, 17.07], [1.93, 9.56, 17.07], [1.93, 8.2, 19.0], [0.0, 6.83, 19.0], [0.01, 5.48, 20.93], [1.91, 9.6, 20.94], [1.87, 8.35, 22.93], [0.07, 6.79, 22.95], [0.27, 5.13, 24.65], [1.83, 9.65, 24.97], [5.79, 2.33, 7.85], [3.86, 1.22, 7.24], [3.86, 0.0, 9.27], [5.79, 4.1, 9.36], [5.8, 2.72, 11.3], [3.86, 1.34, 11.26], [3.86, 0.0, 13.21], [5.8, 4.1, 13.21], [5.8, 2.73, 15.14], [3.86, 1.37, 15.14], [3.86, 0.0, 17.07], [5.8, 4.1, 17.07], [5.8, 2.73, 19.0], [3.86, 1.37, 19.0], [3.91, 10.87, 20.89], [5.79, 4.14, 20.95], [5.79, 2.82, 22.91], [3.97, 1.3, 22.79], [3.97, 0.22, 24.89], [5.7, 4.34, 24.85], [5.79, 7.79, 7.85], [3.86, 6.69, 7.24], [3.86, 5.47, 9.27], [5.79, 9.56, 9.36], [5.8, 8.18, 11.3], [3.86, 6.81, 11.26], [3.86, 5.46, 13.21], [5.8, 9.56, 13.21], [5.8, 8.2, 15.14], [3.86, 6.83, 15.14], [3.86, 5.46, 17.07], [5.8, 9.56, 17.07], [5.8, 8.2, 19.0], [3.86, 6.83, 19.0], [3.84, 5.48, 20.91], [5.82, 9.48, 20.96], [5.81, 8.12, 22.9], [3.77, 6.95, 22.81], [3.61, 5.38, 24.48], [5.8, 9.41, 24.87], [4.57, 3.78, 48.44], [7.13, 4.7, 48.38], [1.92, 5.66, 48.76], [0.6, 3.85, 46.46], [0.61, 1.12, 46.43], [5.73, 5.7, 46.39], [4.47, 3.85, 44.25], [7.05, 4.76, 44.24], [7.03, 2.04, 44.26], [0.61, 3.86, 42.1], [0.61, 1.12, 42.1], [5.75, 5.69, 42.11], [7.05, 7.5, 39.94], [7.05, 4.76, 39.94], [7.03, 2.04, 39.94], [0.61, 3.86, 37.77], [3.19, 4.76, 37.77], [5.75, 5.69, 37.77], [4.47, 3.86, 35.61], [7.05, 4.76, 35.61], [1.88, 5.69, 35.61], [0.61, 3.86, 33.44], [0.61, 1.12, 33.44], [5.75, 5.69, 33.44], [4.48, 3.91, 31.26], [7.02, 4.78, 31.22], [7.04, 2.09, 31.31], [0.57, 3.86, 28.99], [0.6, 1.15, 29.18], [5.73, 5.64, 28.95], [4.1, 3.48, 26.7], [6.95, 4.89, 26.72], [6.97, 1.92, 26.92], [7.14, 7.42, 48.44], [1.98, 8.35, 48.38], [4.49, 9.3, 48.76], [3.18, 7.5, 46.46], [3.18, 4.77, 46.43], [0.58, 9.34, 46.39], [7.05, 7.5, 44.25], [1.9, 8.4, 44.24], [1.88, 5.69, 44.26], [3.18, 7.5, 42.1], [3.19, 4.76, 42.1], [0.59, 9.33, 42.11], [1.89, 0.21, 39.94], [1.9, 8.41, 39.94], [1.88, 5.69, 39.94], [3.18, 7.5, 37.77], [5.76, 8.41, 37.77], [0.59, 9.33, 37.77], [7.05, 7.5, 35.61], [1.9, 8.41, 35.61], [4.46, 9.33, 35.61], [3.18, 7.5, 33.44], [3.19, 4.76, 33.44], [0.59, 9.33, 33.44], [7.05, 7.45, 31.27], [1.9, 8.38, 31.32], [1.85, 5.65, 31.28], [3.17, 7.43, 29.25], [3.13, 4.76, 29.08], [0.61, 9.34, 29.14], [7.08, 7.7, 26.76], [1.87, 8.6, 26.98], [1.93, 5.97, 26.94], [1.99, 0.14, 48.44], [4.55, 1.06, 48.38], [7.07, 2.02, 48.76], [5.75, 0.21, 46.46], [5.76, 8.41, 46.43], [3.15, 2.05, 46.39], [1.9, 0.21, 44.25], [4.48, 1.12, 44.24], [4.46, 9.33, 44.26], [5.76, 0.21, 42.1], [5.76, 8.41, 42.1], [3.17, 2.04, 42.11], [4.47, 3.86, 39.94], [4.47, 1.12, 39.94], [4.46, 9.33, 39.94], [5.76, 0.21, 37.77], [0.61, 1.12, 37.77], [3.17, 2.04, 37.77], [1.89, 0.21, 35.61], [4.47, 1.12, 35.61], [7.03, 2.04, 35.61], [5.76, 0.21, 33.44], [5.76, 8.41, 33.44], [3.17, 2.04, 33.44], [1.89, 0.2, 31.32], [4.5, 1.13, 31.34], [4.47, 9.32, 31.28], [5.82, 0.27, 29.23], [5.87, 8.33, 29.16], [3.15, 2.06, 29.22], [1.93, 0.34, 27.03], [4.39, 1.05, 27.12], [4.37, 9.36, 27.34]], "relaxed_positions_A": [[1.93, 2.33, 7.85], [7.72, 1.22, 7.24], [7.73, 0.0, 9.27], [1.93, 4.1, 9.36], [1.93, 2.72, 11.3], [0.0, 1.34, 11.26], [0.0, 0.0, 13.21], [1.93, 4.1, 13.21], [1.93, 2.73, 15.14], [0.0, 1.37, 15.14], [0.0, 0.0, 17.07], [1.93, 4.1, 17.07], [1.93, 2.73, 19.0], [0.0, 1.37, 19.0], [7.67, 10.92, 20.92], [1.92, 4.08, 20.92], [1.98, 2.54, 22.71], [7.65, 1.38, 22.83], [7.59, 0.05, 24.77], [2.08, 3.63, 24.7], [1.93, 7.79, 7.85], [7.72, 6.69, 7.24], [7.73, 5.47, 9.27], [1.93, 9.56, 9.36], [1.93, 8.18, 11.3], [0.0, 6.81, 11.26], [0.0, 5.46, 13.21], [1.93, 9.56, 13.21], [1.93, 8.2, 15.14], [0.0, 6.83, 15.14], [0.0, 5.46, 17.07], [1.93, 9.56, 17.07], [1.93, 8.2, 19.0], [0.0, 6.83, 19.0], [0.01, 5.48, 20.95], [1.91, 9.6, 20.94], [1.86, 8.36, 22.94], [0.07, 6.8, 22.95], [0.27, 5.16, 24.67], [1.84, 9.65, 24.97], [5.79, 2.33, 7.85], [3.86, 1.22, 7.24], [3.86, 0.0, 9.27], [5.79, 4.1, 9.36], [5.8, 2.72, 11.3], [3.86, 1.34, 11.26], [3.86, 0.0, 13.21], [5.8, 4.1, 13.21], [5.8, 2.73, 15.14], [3.86, 1.37, 15.14], [3.86, 0.0, 17.07], [5.8, 4.1, 17.07], [5.8, 2.73, 19.0], [3.86, 1.37, 19.0], [3.91, 10.87, 20.9], [5.78, 4.14, 20.96], [5.78, 2.84, 22.95], [3.97, 1.3, 22.8], [3.95, 0.23, 24.91], [5.7, 4.37, 24.86], [5.79, 7.79, 7.85], [3.86, 6.69, 7.24], [3.86, 5.47, 9.27], [5.79, 9.56, 9.36], [5.8, 8.18, 11.3], [3.86, 6.81, 11.26], [3.86, 5.46, 13.21], [5.8, 9.56, 13.21], [5.8, 8.2, 15.14], [3.86, 6.83, 15.14], [3.86, 5.46, 17.07], [5.8, 9.56, 17.07], [5.8, 8.2, 19.0], [3.86, 6.83, 19.0], [3.83, 5.48, 20.93], [5.81, 9.48, 20.97], [5.81, 8.12, 22.93], [3.76, 6.95, 22.82], [3.59, 5.41, 24.52], [5.8, 9.42, 24.9], [4.59, 3.78, 48.47], [7.15, 4.7, 48.41], [1.93, 5.66, 48.78], [0.62, 3.85, 46.49], [0.62, 1.12, 46.45], [5.75, 5.69, 46.42], [4.49, 3.85, 44.27], [7.07, 4.76, 44.26], [7.05, 2.04, 44.29], [0.63, 3.85, 42.13], [0.63, 1.12, 42.13], [5.76, 5.68, 42.13], [7.06, 7.49, 39.96], [7.07, 4.76, 39.96], [7.05, 2.04, 39.96], [0.63, 3.85, 37.8], [3.21, 4.76, 37.79], [5.76, 5.68, 37.8], [4.49, 3.85, 35.63], [7.07, 4.76, 35.63], [1.9, 5.68, 35.63], [0.63, 3.85, 33.47], [0.63, 1.12, 33.46], [5.76, 5.68, 33.47], [4.5, 3.89, 31.27], [7.05, 4.77, 31.25], [7.06, 2.08, 31.33], [0.59, 3.85, 29.02], [0.62, 1.16, 29.2], [5.75, 5.64, 28.98], [4.11, 3.47, 26.7], [6.98, 4.85, 26.76], [6.99, 1.93, 26.97], [7.16, 7.42, 48.47], [2.0, 8.34, 48.41], [4.51, 9.3, 48.78], [3.2, 7.49, 46.49], [3.2, 4.76, 46.45], [0.6, 9.33, 46.42], [7.07, 7.49, 44.27], [1.92, 8.4, 44.26], [1.9, 5.68, 44.29], [3.2, 7.49, 42.13], [3.21, 4.76, 42.13], [0.61, 9.32, 42.13], [1.91, 0.21, 39.96], [1.92, 8.4, 39.96], [1.9, 5.68, 39.96], [3.2, 7.49, 37.8], [5.78, 8.4, 37.79], [0.61, 9.32, 37.8], [7.06, 7.49, 35.63], [1.92, 8.4, 35.63], [4.48, 9.32, 35.63], [3.2, 7.49, 33.47], [3.21, 4.76, 33.46], [0.61, 9.32, 33.47], [7.07, 7.46, 31.29], [1.92, 8.38, 31.33], [1.88, 5.64, 31.3], [3.2, 7.44, 29.27], [3.15, 4.75, 29.1], [0.64, 9.35, 29.18], [7.12, 7.69, 26.83], [1.89, 8.61, 26.99], [1.99, 5.97, 26.97], [2.01, 0.14, 48.47], [4.57, 1.06, 48.41], [7.09, 2.01, 48.78], [5.77, 0.21, 46.49], [5.78, 8.41, 46.45], [3.17, 2.05, 46.42], [1.91, 0.21, 44.27], [4.5, 1.11, 44.26], [4.47, 9.33, 44.29], [5.78, 0.21, 42.13], [5.78, 8.4, 42.13], [3.19, 2.04, 42.13], [4.49, 3.85, 39.96], [4.49, 1.12, 39.96], [4.48, 9.32, 39.96], [5.78, 0.21, 37.8], [0.63, 1.12, 37.79], [3.19, 2.04, 37.8], [1.91, 0.21, 35.63], [4.49, 1.12, 35.63], [7.05, 2.04, 35.63], [5.78, 0.21, 33.47], [5.78, 8.4, 33.46], [3.19, 2.04, 33.47], [1.91, 0.21, 31.34], [4.5, 1.13, 31.35], [4.49, 9.32, 31.32], [5.85, 0.25, 29.25], [5.86, 8.35, 29.16], [3.17, 2.05, 29.23], [1.92, 0.33, 27.05], [4.39, 1.05, 27.11], [4.38, 9.38, 27.36]], "largest_force_eV_per_A": 0.025}, "run_times": ["structure search with the learned potential PET-MAD and D3 (179 atoms): 420 s on 16 vCPUs (AMD EPYC).", "r²SCAN+rVV10 potentials and edges of a bulk crystal in our DFT code, 2 runs (2 to 3 atoms): 10 to 12 s each on 16 vCPUs (AMD EPYC).", "HSE06 band edges of a bulk crystal in our DFT code, 2 runs (2 to 3 atoms): 4 to 7 s each on 16 vCPUs (AMD EPYC).", "r²SCAN+rVV10 relaxation of a slab in our DFT code, 3 runs (80 to 179 atoms): 34 to 361 s each on 16 vCPUs (AMD EPYC).", "r²SCAN+rVV10 single point of a slab in our DFT code, 3 runs (80 to 179 atoms): 60 to 272 s each on 16 vCPUs (AMD EPYC, Intel Xeon)."]}